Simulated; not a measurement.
{"formula": "Ra2GdTaO6", "space_group": "Fm-3m", "property": "band gap", "method": {"name": "HSE06, without phonons or spin–orbit coupling, but for the values that name the coupling", "program": "dft", "known_error": "In our tests on 35 oxides of early transition metals to which it gave over 4 eV, HSE06's gap was always wider than the measured one, mostly an edge of absorption, by 1.0 eV on average."}, "notes": ["That is with the moments along c, and is only an estimate, since a magnet's band edges may be other states in the two methods.", "Coordinates of k are in the reciprocal axes of the conventional cell.", "The remaining notes are on the crystal's structure and ground state.", "Nearly all the compounds of Ra from which the hull is built are copies of like elements' compounds, so a missing competing phase is likelier than usual.", "r²SCAN can choose the wrong magnetic order, or give one to a crystal that really has none."], "caution": "The crystal's structure or ground state is in some doubt; see the notes after the results.", "structure": {"cell": {"a": 8.595}, "sites": [["Ra", "8c", 0.25, 0.25, 0.25], ["Gd", "4a", 0, 0, 0], ["Ta", "4b", 0.5, 0.5, 0.5], ["O", "24e", 0.2669, 0, 0]], "relaxed_in": "r²SCAN", "starting_structure": "a guess, made by putting other elements into another crystal's structure, with its cell estimated from like compounds, by learned potentials and a fit to DFT's volumes"}, "values": {"band_gap_eV": 4.95, "gap_type": "direct", "valence_top_at": "Γ", "conduction_bottom_at": "Γ", "least_direct_gap_eV": 4.95, "band_gap_with_spin_orbit_eV": 4.82}, "ground_state": {"method": "r²SCAN", "program": "dft", "energy_above_hull_meV_per_atom": 0, "band_gap_eV": 3.85, "band_gap_with_spin_orbit_eV": 3.72, "magnetic_order": "ferromagnetic", "kind_of_order_is_decided_in_this_method": false}, "notes_on_the_results": {"notes": ["Both edges belong to the majority spin.", "The conduction bands are as low at a point near k = (0.64, 0, 0), to within 0.01 eV.", "The gap with spin–orbit coupling is HSE06's, less the 0.13 eV that the coupling takes from the gap in r²SCAN on this structure.", "The remaining notes are on the crystal's structure and ground state.", "The crystal's relaxation began in space group C2/m with 10 atoms in the primitive cell, and ended within 0.03 Å of the higher symmetry of space group Fm-3m.", "The magnetic order is undecided, since the lowest states are too close to rank with confidence.", "The gap depends on the order: in r²SCAN and on the same k-points, another state, with opposed spins and no net moment, has a gap that is 0.09 eV wider."]}, "run_times": {"this_property": ["HSE06 single point with band energies (10 atoms, 3×3×3 k-mesh, bands at 4 k-points, spin-polarised): 35 s on 16 vCPUs (Intel Xeon)."]}}